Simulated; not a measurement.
{"formula": "BaCeBr6", "space_group": "Cc", "property": "effective masses", "method": {"name": "r²SCAN+rVV10 without spin–orbit coupling or phonons, as the bare bands' conductivity masses, averaged over each edge's carriers at 300 K", "program": "The DFT code and BoltzTraP2 26.3.1"}, "notes": ["A carrier's mass is the harmonic mean over directions.", "The distance to the next band is the least at one k-point, among the states within 0.1 eV of the edge.", "A density-of-states mass gives the effective density of states at 300 K, and can lie under the conductivity mass where a band isn't parabolic.", "Values are capped at 50 mₑ. A heavier mass is only rough, and the interpolation's noise can make it far too light.", "Coordinates of k are in the reciprocal axes of the conventional cell.", "The remaining notes are on the crystal's structure and ground state.", "r²SCAN leaves the 4f electron of trivalent Ce at the Fermi level, which can make an insulator a metal. A partly filled 4f shell has several states in r²SCAN, and a calculation can end in one that is up to 0.1 eV per atom above the lowest.", "The gap of a halide in r²SCAN+rVV10 is typically 25 to 35% too narrow, by our tests."], "caution": "Some of these results are doubtful; see the notes after them.", "structure": {"cell": {"a": 7.707, "b": 12.979, "c": 12.223, "beta": 101.42}, "sites": [["Ba", "4a", 0, 0.082, 0], ["Ce", "4a", 0.0268, 0.4178, 0.0895], ["Br", "4a", 0.1851, 0.2959, 0.9471], ["Br", "4a", 0.0766, 0.4139, 0.4567], ["Br", "4a", 0.2002, 0.1241, 0.4535], ["Br", "4a", 0.3751, 0.449, 0.2166], ["Br", "4a", 0.3529, 0.0589, 0.1969], ["Br", "4a", 0.4581, 0.257, 0.7009]], "relaxed_in": "r²SCAN+rVV10", "starting_structure": "a guess, made by putting other elements into another crystal's structure, and relaxing or resizing it with learned potentials"}, "values": {"electron_mass_mₑ": "over 50", "electron_masses_by_direction_mₑ": {"along b": "over 50", "at 19° from a": "over 50", "at 19° from the normal to the ab plane": "over 50"}, "electron_density_of_states_mass_mₑ": 39, "effective_density_of_conduction_states_at_300_K_per_cm3": 6.1e+21, "conduction_bottom_at": "Γ", "distance_to_the_next_conduction_band_eV": 0.0, "hole_mass_mₑ": 6.9, "hole_masses_by_direction_mₑ": {"normal to the ab plane": 3.1, "along b": 13, "along a": 25}, "hole_density_of_states_mass_mₑ": 7.2, "effective_density_of_valence_states_at_300_K_per_cm3": 4.9e+20, "valence_top_at": "Γ", "distance_to_the_next_valence_band_eV": 0.0}, "ground_state": {"method": "r²SCAN+rVV10", "program": "dft", "energy_above_hull_meV_per_atom": 52, "magnetic_order": "none"}, "notes_on_the_results": {"notes": ["Electrons, whose edge lies at Γ: 12000 mₑ along b, 17000 at 19° from a and 26000 at 19° from the normal to the ab plane, with a harmonic mean of 16000. Their density-of-states mass, with all bands and valleys, is 39.0 mₑ. Two bands meet at the edge, to within 5 meV.", "With spin–orbit coupling the conduction bottom is at a point near k = (0.67, 0, 0), so the electrons' masses may differ from these.", "The gap of these bands, 1.31 eV, is well under HSE06's with spin–orbit coupling, 2.35, so their edges may be other states than the real ones, or have other shapes.", "The conduction band may be cerium's 4f, which r²SCAN misplaces.", "The remaining notes are on the crystal's structure and ground state.", "The crystal's relaxation moved far from the starting structure.", "The crystal's strongest bonds, judged by their lengths, formed layers before its relaxation, and now form a three-dimensional network.", "Its Ce comes out tetravalent, with no moment, which is doubtful in a compound without N, O, F or Cl: in our tests Ce was trivalent in all 30 such compounds that had a gap and a measured structure, though most of their formulas ask for that. So the real crystal, if it exists, may have moments on Ce, and then a narrower gap or none, whatever the method's usual error."], "on_the_method": {"known_error": "We have no test on bands as narrow as its electrons' and holes', whose masses depend strongly on the functional, and whose real carriers often hop as small polarons."}}, "run_times": {"this_property": ["r²SCAN+rVV10 single point with band energies, 5 runs (16 atoms, 18 k-points): from 20 s (bands at 32 k-points) to 66 s (bands at 320 k-points) on 16 vCPUs, summing to 3.6 min.", "r²SCAN+rVV10 single point with band energies (16 atoms, 18 k-points, bands at 1 k-point): 22 s on 4 vCPUs (AMD EPYC).", "BoltzTraP2, band interpolation and Boltzmann transport (16 atoms, 21 bands, 446 irreducible k-points): 7 s on 4 vCPUs (AMD EPYC).", "Together these used 60 vCPU-minutes."]}}